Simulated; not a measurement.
{"series": "Adsorption of Hacac on fluorinated SiO₂", "what_changes": "its form and face", "about": "These values are gathered from the members' own records, and the series may have further members that aren't given here. A pair of members is compared in the methods that have both. The methods disagree on it if two put it in opposite orders, each by more than any stated margin, and it's otherwise too close to tell if one is within that margin. Signs are counted likewise. A percentage is null where the mean size is within the margin. Agreement between methods doesn't show that they're right.", "quantities": [{"quantity": "adsorption energy, in eV", "methods_and_checks": ["Plane-wave PAW DFT, with one adsorbate in a periodic slab's cell. A learned potential proposed the poses, r²SCAN+rVV10 relaxed the best, and the other functionals took its lowest structure, which they relaxed again on metals and left as it was elsewhere, so another form may be lower in them. Each value is for the lowest structure found in which the adsorbate stays whole, counted from the clean slab and the free adsorbate, and is negative for binding. A member that reacted in every start, or in effect in its lowest structure, is missing. Reactions weren't searched for and no barrier was calculated, so a member with no remark on a lower product may be only metastable too. Members can also differ in their cell, as each one's coverage shows, and unlike surfaces in their slab's thickness and in how fully they're ended."], "members": [{"member": "α-quartz SiO₂(0001) with 9.7 F per nm²", "note": "0.7 per nm²; no bond to the surface; its class is unchecked against measurements", "r²SCAN+rVV10": -0.44, "rev-vdW-DF2": -0.33, "RPBE-D3": -0.3, "HSE06-D3": -0.38, "ωB97M-V": -0.44}, {"member": "α-cristobalite SiO₂(101) with 4.9 F per nm²", "note": "0.6 per nm²; no bond to the surface; its class is unchecked against measurements", "r²SCAN+rVV10": -0.57, "rev-vdW-DF2": -0.47, "RPBE-D3": -0.47, "HSE06-D3": -0.54, "ωB97M-V": -0.59}, {"member": "amorphous SiO₂ with 4.1 F per nm²", "note": "0.7 per nm²; no bond to the surface, reaching below the outermost atoms; counted from a metastable form of the clean slab; its class is unchecked against measurements", "r²SCAN+rVV10": -0.78, "rev-vdW-DF2": -0.68, "RPBE-D3": -0.66, "HSE06-D3": -0.81, "ωB97M-V": -0.85}], "agreement": {"margin": 0.05, "all methods": {"on_each_member's_sign": {"agree": 3, "disagree": 0}, "on_each_pair's_order": {"agree": 3, "disagree": 0}}, "rev-vdW-DF2 against r²SCAN+rVV10": {"on_each_member's_sign": {"agree": 3, "disagree": 0}, "on_each_pair's_order": {"agree": 3, "disagree": 0}, "mean_difference": 0.103, "mean_absolute_difference_as_percent_of_the_mean_size": 17.3, "mean_absolute_difference_in_changes_between_members_as_percent_of_their_mean_size": 2.9}, "RPBE-D3 against r²SCAN+rVV10": {"on_each_member's_sign": {"agree": 3, "disagree": 0}, "on_each_pair's_order": {"agree": 3, "disagree": 0}, "mean_difference": 0.12, "mean_absolute_difference_as_percent_of_the_mean_size": 20.1, "mean_absolute_difference_in_changes_between_members_as_percent_of_their_mean_size": 11.8}, "HSE06-D3 against r²SCAN+rVV10": {"on_each_member's_sign": {"agree": 3, "disagree": 0}, "on_each_pair's_order": {"agree": 3, "disagree": 0}, "mean_difference": 0.02, "mean_absolute_difference_as_percent_of_the_mean_size": 6.7, "mean_absolute_difference_in_changes_between_members_as_percent_of_their_mean_size": 26.5}, "ωB97M-V against r²SCAN+rVV10": {"on_each_member's_sign": {"agree": 3, "disagree": 0}, "on_each_pair's_order": {"agree": 3, "disagree": 0}, "mean_difference": -0.03, "mean_absolute_difference_as_percent_of_the_mean_size": 5.0, "mean_absolute_difference_in_changes_between_members_as_percent_of_their_mean_size": 20.6}}}]}